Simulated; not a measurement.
{"material": "R-3m CdCN₂(01-12) on Pnma Ca₂GeO₄(100)", "family": "junctions of semiconductors and insulators", "design": {"substrate": "Ca2GeO4", "film": "CdCN2", "fit": 1}, "method": "One abrupt interface between two stoichiometric slabs in vacuum, at 0 K, with the film strained to the substrate. Indices are on the axes of each space group's standard setting. Each crystal was relaxed beforehand in r²SCAN+rVV10 in VASP. The learned potential PET-MAD ranked its faces and endings, and with D3 chose the arrangement, and but for magnetic metals and some other magnets set the film's thinning and inner displacements and each slab's far face, which DFT holds as they are. r²SCAN+rVV10 in our DFT code (PAW, 480 eV, dipole correction) relaxed up to 6 Å on each side of the interface, and the same atoms of each slab alone, for up to three pairs of endings. The values are those of the pair with the highest work of separation less the cost of its two cuts, which is the potential's less what the bare slabs gain in DFT. Band edges are those of the unstrained bulk crystals in HSE06, plus any spin–orbit shift from r²SCAN in VASP, lined up by the atoms' potentials in each slab's middle, and followed to the interface along any field there.", "check_against_measurements": {"summary": "The valence offsets were compared with published measurements on 103 pairs, whatever face was measured, and the conduction offsets on 40, many of them derived from measured gaps. They were 0.91 and 0.93 eV off (root mean square). Half of the valence offsets were within 0.38 eV, but 19 missed by over 1 eV, and the worst by 3.9 eV. Sorted afterwards, those with a face that is said to be made neutral by a partly filled plane, or with a warning of a field, did no better than predicting no change, and those with a gap of over 6 eV were about 1.2 eV off. The work and the dipole are unchecked. About a fifth of the library was added after this comparison: most of its magnets, ordered alloys and semimetals, every crystal of over 24 atoms, and those with Pr, Nd or a noble gas.", "properties": {"valence offset": {"bar": "missed, with a mean error in a change of 0.92 eV, against a bar of 0.35 and 1.76 for predicting no change", "least_change_taken_as_resolved": "0.95 eV"}, "conduction offset": {"bar": "missed, with a mean error in a change of 0.70 eV, against a bar of 0.35 and 1.42 for predicting no change", "least_change_taken_as_resolved": "0.95 eV"}}}, "known_limit": "Our DFT code often warns that a k-mesh, which is shifted off Γ, lacks the crystal's symmetry. For 107 bulk crystals with that warning, the HSE06 gaps were within 0.1 eV of VASP's. Its effect on the slabs is untested.", "warnings": ["Only those faces of Ca₂GeO₄ that have small cells were tried, so it may have one of lower energy.", "Nothing tests how far the two crystals would react in time, or whether this interface could be grown. Other faces, endings or oxygen contents can give very different values."], "substrate": {"formula": "Ca2GeO4", "space_group": "Pnma", "lattice_lengths_A": [11.354, 6.769, 5.237], "face": "(100)", "cells_in_the_ending": 1, "outer_planes_before_relaxing": "Ca, O₂ at 0.6 Å, GeO at 1.4 Å, O at 2.0 Å", "on_the_relaxed_bare_face": "each element's outermost atom lies at a depth of 0.0 Å for Ca, 0.4 Å for O and 1.1 Å for Ge", "hse06_gap_eV": 5.45, "r2scan_rvv10_gap_without_spin_orbit_coupling_eV": 4.23, "spin_orbit_coupling_included": true, "bare_ionisation_energy_eV": 5.59, "bare_electron_affinity_eV": 0.14}, "film": {"formula": "CdCN2", "space_group": "R-3m", "lattice_lengths_A": [3.533, 3.533, 14.586], "face": "(01-12)", "cells_in_the_ending": 1, "outer_planes_before_relaxing": "N, CdC at 0.5 Å, N at 1.0 Å, N at 2.8 Å", "on_the_relaxed_bare_face": "each element's outermost atom lies at a depth of 0.0 Å for N, 0.4 Å for C and 0.5 Å for Cd", "note": "The lattice lengths are the unstrained crystal's, and the bare levels the strained film's.", "hse06_gap_eV": 3.6, "r2scan_rvv10_gap_without_spin_orbit_coupling_eV": 2.73, "spin_orbit_coupling_included": true, "bare_ionisation_energy_eV": 5.84, "bare_electron_affinity_eV": 2.24}, "fit": "2 cells of CdCN₂(01-12) on 1 of Ca₂GeO₄(100), with [01-1-1] along [001], in 35.5 Å² and 112 atoms; the film is strained by −0.7% and −4.2% in the plane and +2.9% along its normal", "values": {"valence_offset_eV": 1.87, "conduction_offset_eV": 0.02, "work_of_separation_J_per_m2": 0.92, "shortest_distance_across_A": 2.45, "interface_dipole_eV": 2.12, "alignment": "between types I and II, as the two conduction edges are nearly level"}, "standard_errors": {}, "definitions": {"valence_offset_eV": "The film's valence edge less the substrate's.", "conduction_offset_eV": "The film's conduction edge less the substrate's.", "work_of_separation_J_per_m2": "The energy to part the interface into two relaxed slabs, with the film still strained.", "shortest_distance_across_A": "The shortest distance between an atom of the substrate and one of the film.", "interface_dipole_eV": "How far joining raises the film's levels against the substrate's, from where a common vacuum level puts them."}, "search": ["the learned potential PET-MAD, with D3's dispersion, relaxed 32 placings, and has a work of separation of 0.89 J/m² for this one", "Ca₂GeO₄ ends, before relaxing and in one cell of its face, in Ca, O₂ at 0.6 Å, GeO at 1.4 Å, O at 2.0 Å", "CdCN₂ ends, before relaxing and in one cell of its face, in N, CdC at 0.5 Å, N at 1.0 Å, N at 2.8 Å"], "other_endings": [], "bonding": "shortest distance across 2.45 Å (Cd–O, the film's atom first); contacts within 1.17 times their covalent radii and 0.7 Å of both atoms' shortest: Cd–O 2.8 per nm² at 2.45 Å, C–Ca 2.8 per nm² at 2.45 Å, N–Ca 5.6 per nm² at 2.62–2.64 Å", "structure": {"cell_A": [[5.237, 0.0, 0.0], [0.0, 6.769, 0.0], [0.0, 0.0, 56.0]], "symbols": "Ca O O Ge O O Ca Ca O O Ge O O Ca Ca O O Ge O O Ca Ca O O Ge O O Ca Ca O O Ge O O Ca Ca O O Ge O O Ca Ca O O Ge O O Ca Ca O O Ge O O Ca N Cd C N N Cd C N N Cd C N N Cd C N N Cd C N N Cd C N N Cd C N N Cd C N N Cd C N N Cd C N N Cd C N N Cd C N N Cd C N N Cd C N", "substrate_atoms": 56, "positions_from_the_learned_potential_A": [[2.79, 1.69, 7.37], [3.72, 3.6, 7.75], [3.72, 6.56, 7.76], [3.05, 5.08, 8.46], [1.34, 5.08, 8.66], [1.48, 1.69, 9.07], [0.05, 6.72, 9.57], [0.05, 3.43, 9.57], [3.82, 5.07, 10.09], [4.01, 1.69, 10.58], [2.27, 1.69, 10.7], [1.5, 3.08, 11.45], [1.5, 0.3, 11.45], [2.6, 5.08, 12.03], [5.2, 1.69, 12.71], [4.11, 3.68, 13.35], [4.11, 6.48, 13.35], [4.88, 5.08, 14.12], [1.39, 5.08, 14.16], [1.11, 1.69, 14.69], [2.62, 0.0, 15.22], [2.62, 3.38, 15.22], [4.13, 5.08, 15.74], [3.85, 1.69, 16.27], [0.36, 1.69, 16.31], [1.13, 3.09, 17.08], [1.13, 0.29, 17.08], [0.04, 5.08, 17.72], [2.66, 1.69, 18.39], [3.75, 3.68, 19.03], [3.75, 6.48, 19.03], [2.98, 5.08, 19.8], [1.23, 5.08, 19.84], [1.51, 1.69, 20.37], [0.0, 0.0, 20.89], [0.0, 3.38, 20.89], [3.73, 5.08, 21.42], [4.0, 1.69, 21.95], [2.26, 1.69, 21.99], [1.49, 3.09, 22.76], [1.49, 0.29, 22.76], [2.58, 5.08, 23.4], [5.23, 1.69, 24.09], [4.12, 3.68, 24.63], [4.12, 6.48, 24.63], [4.89, 5.08, 25.36], [1.39, 5.08, 25.52], [1.2, 1.69, 26.09], [2.68, 0.04, 26.55], [2.68, 3.35, 26.55], [4.1, 5.08, 26.97], [3.97, 1.69, 27.39], [0.43, 1.69, 27.71], [1.12, 3.15, 28.48], [1.12, 0.23, 28.47], [0.06, 5.08, 28.72], [3.91, 5.11, 48.63], [0.07, 3.42, 48.12], [2.76, 5.12, 48.22], [1.6, 5.12, 47.8], [5.1, 0.04, 45.78], [1.37, 5.11, 45.35], [3.98, 3.42, 45.28], [2.86, 3.42, 44.79], [0.98, 5.15, 43.0], [2.5, 3.39, 42.44], [5.12, 5.08, 42.44], [4.03, 5.01, 41.89], [2.15, 0.08, 40.1], [3.68, 5.09, 39.54], [1.06, 3.39, 39.54], [5.21, 3.32, 38.99], [3.33, 5.15, 37.19], [4.85, 3.39, 36.64], [2.24, 5.08, 36.64], [1.14, 5.01, 36.08], [4.49, 6.75, 34.29], [0.78, 5.06, 33.76], [3.38, 3.38, 33.76], [2.28, 3.38, 33.22], [0.31, 5.06, 31.36], [1.93, 3.27, 30.81], [4.38, 5.05, 30.99], [3.29, 5.05, 30.42], [3.91, 1.73, 48.63], [0.07, 0.04, 48.12], [2.76, 1.73, 48.22], [1.6, 1.73, 47.8], [5.1, 3.42, 45.78], [1.37, 1.73, 45.35], [3.98, 0.03, 45.28], [2.86, 0.03, 44.79], [0.98, 1.77, 43.0], [2.5, 0.01, 42.44], [5.12, 1.7, 42.44], [4.03, 1.63, 41.89], [2.15, 3.46, 40.1], [3.68, 1.7, 39.54], [1.06, 0.01, 39.54], [5.21, 6.7, 38.99], [3.33, 1.77, 37.19], [4.85, 0.01, 36.64], [2.24, 1.7, 36.64], [1.14, 1.63, 36.08], [4.49, 3.38, 34.29], [0.78, 1.68, 33.77], [3.38, 6.74, 33.76], [2.28, 6.73, 33.22], [0.46, 1.67, 31.46], [1.93, 0.07, 30.82], [4.56, 1.67, 30.97], [3.47, 1.67, 30.46]], "relaxed_positions_A": [[2.79, 1.69, 7.37], [3.72, 3.6, 7.75], [3.72, 6.56, 7.76], [3.05, 5.08, 8.46], [1.34, 5.08, 8.66], [1.48, 1.69, 9.07], [0.05, 6.72, 9.57], [0.05, 3.43, 9.57], [3.82, 5.07, 10.09], [4.01, 1.69, 10.58], [2.27, 1.69, 10.7], [1.5, 3.08, 11.45], [1.5, 0.3, 11.45], [2.6, 5.08, 12.03], [5.2, 1.69, 12.71], [4.11, 3.68, 13.35], [4.11, 6.48, 13.35], [4.88, 5.08, 14.12], [1.39, 5.08, 14.16], [1.11, 1.69, 14.69], [2.62, 0.0, 15.22], [2.62, 3.38, 15.22], [4.13, 5.08, 15.74], [3.85, 1.69, 16.27], [0.36, 1.69, 16.31], [1.13, 3.09, 17.08], [1.13, 0.29, 17.08], [0.04, 5.08, 17.72], [2.66, 1.69, 18.39], [3.75, 3.68, 19.03], [3.75, 6.48, 19.03], [2.98, 5.08, 19.8], [1.23, 5.08, 19.84], [1.51, 1.69, 20.37], [0.0, 0.0, 20.89], [0.0, 3.38, 20.89], [3.73, 5.08, 21.42], [4.0, 1.69, 21.95], [2.26, 1.69, 21.99], [1.49, 3.09, 22.76], [1.49, 0.29, 22.76], [2.58, 5.08, 23.4], [5.23, 1.69, 24.09], [4.12, 3.68, 24.64], [4.12, 6.47, 24.64], [4.89, 5.08, 25.38], [1.39, 5.08, 25.54], [1.21, 1.69, 26.09], [2.68, 0.04, 26.56], [2.67, 3.35, 26.56], [4.09, 5.08, 26.98], [3.98, 1.69, 27.39], [0.43, 1.69, 27.71], [1.12, 3.14, 28.48], [1.12, 0.23, 28.48], [0.07, 5.07, 28.73], [3.93, 5.12, 48.62], [0.1, 3.42, 48.12], [2.79, 5.12, 48.22], [1.63, 5.12, 47.79], [5.12, 0.04, 45.77], [1.4, 5.11, 45.35], [4.01, 3.42, 45.28], [2.88, 3.42, 44.79], [1.0, 5.16, 42.99], [2.53, 3.4, 42.44], [5.15, 5.09, 42.44], [4.06, 5.01, 41.88], [2.18, 0.08, 40.09], [3.7, 5.09, 39.54], [1.09, 3.39, 39.54], [5.23, 3.32, 38.98], [3.35, 5.16, 37.19], [4.88, 3.4, 36.63], [2.26, 5.09, 36.63], [1.17, 5.01, 36.08], [4.49, 6.74, 34.29], [0.79, 5.06, 33.75], [3.39, 3.38, 33.74], [2.3, 3.39, 33.19], [0.28, 5.06, 31.36], [1.93, 3.27, 30.79], [4.35, 5.06, 30.99], [3.27, 5.06, 30.38], [3.93, 1.73, 48.62], [0.1, 0.04, 48.12], [2.79, 1.73, 48.22], [1.63, 1.73, 47.79], [5.12, 3.42, 45.77], [1.4, 1.73, 45.35], [4.01, 0.04, 45.28], [2.88, 0.04, 44.79], [1.0, 1.77, 42.99], [2.53, 0.01, 42.44], [5.15, 1.7, 42.44], [4.06, 1.63, 41.88], [2.18, 3.46, 40.09], [3.7, 1.7, 39.54], [1.09, 0.01, 39.54], [5.23, 6.71, 38.98], [3.35, 1.77, 37.19], [4.88, 0.01, 36.63], [2.26, 1.7, 36.63], [1.17, 1.63, 36.08], [4.49, 3.38, 34.29], [0.79, 1.68, 33.76], [3.39, 6.73, 33.74], [2.3, 6.73, 33.19], [0.47, 1.68, 31.46], [1.93, 0.08, 30.8], [4.57, 1.67, 30.96], [3.48, 1.67, 30.44]], "largest_force_eV_per_A": 0.043}, "run_times": ["structure search with the learned potential PET-MAD and D3 (112 atoms): 280 s on 16 vCPUs (AMD EPYC).", "r²SCAN+rVV10 potentials and edges of a bulk crystal in our DFT code, 2 runs (4 to 28 atoms): 4 to 8 s each on 16 vCPUs (AMD EPYC).", "HSE06 band edges of a bulk crystal in our DFT code (28 atoms): 22 s on 60 vCPUs (AMD EPYC).", "HSE06 band edges of a bulk crystal in our DFT code (4 atoms): 6 s on 16 vCPUs (AMD EPYC).", "r²SCAN+rVV10 relaxation of a slab in our DFT code, 3 runs (56 to 112 atoms): 48 to 171 s each on 16 vCPUs (AMD EPYC).", "r²SCAN+rVV10 single point of a slab in our DFT code, 3 runs (56 to 112 atoms): 17 to 85 s each on 16 vCPUs (AMD EPYC)."]}